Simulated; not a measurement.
{"material": "P6₃/mmc Ti(0001) on Cmc2₁ Si₂N₂O(110)", "family": "metals on semiconductors and insulators", "design": {"substrate": "Si2N2O", "film": "Ti", "fit": 1}, "method": "One abrupt interface between two stoichiometric slabs in vacuum, at 0 K, with the film strained to the substrate. Indices are on the axes of each space group's standard setting. Each crystal was relaxed beforehand in r²SCAN+rVV10 in VASP. The learned potential PET-MAD ranked its faces and endings, and with D3 chose the arrangement, and but for magnetic metals and some other magnets set the film's thinning and inner displacements and each slab's far face, which DFT holds as they are. r²SCAN+rVV10 in our DFT code (PAW, 480 eV, dipole correction) relaxed up to 6 Å on each side of the interface, and the same atoms of each slab alone, for up to three pairs of endings. The values are those of the pair with the highest work of separation less the cost of its two cuts, which is the potential's less what the bare slabs gain in DFT. Band edges are those of the unstrained bulk crystals in HSE06, plus any spin–orbit shift from r²SCAN in VASP, lined up by the atoms' potentials in each slab's middle, and followed to the interface along any field there.", "check_against_measurements": {"summary": "The barriers were compared with published measurements on 249 pairs, whatever face was measured and with a pair's two barriers related by its measured gap, and were 0.45 eV off for electrons and 0.53 for holes (root mean square), with the largest misses on wide gaps. Their differences between two substrates under one metal beat predicting none, though for electrons only narrowly without the gaps of over 5 eV, but those between two metals on one substrate didn't: they were 0.44 eV off against 0.38, though 70% of those measured at 0.2 eV or more had the right sign. The works were compared with those of 62 pairs, mostly from liquid drops on ceramics or glass and then raised by 28% (the median by which the solid metals' calculated surface energies exceed their liquids' measured surface tensions), and were 0.76 J/m² too high on average, most of all on nitrides, SiC and diamond, and their differences were worse than predicting none (1.04 against 0.54 J/m²). The dipole is unchecked. Where two metals' barriers were calculated to differ by 0.65 eV or more, the measured difference was typically a third of that, so a ranking of metals is the calculation's, and may not hold in real contacts. The 25 electron barriers that were calculated at 0.6 eV or less, with 1.5 eV or more for holes, were 0.5 eV too low on average. About a fifth of the library was added after this comparison: most of its magnets, ordered alloys and semimetals, every crystal of over 24 atoms, and those with Pr, Nd or a noble gas. Eleven electron barriers with those metals, seven of them Cr's, were then 0.77 eV off, or 0.43 without Cr on BN, which was 2.2 eV too low. Three more were stopped unfinished.", "properties": {"electron barrier": {"bar": "missed, with an error in a change of substrate of 0.63 eV, against a bar of 0.40 and 1.31 for predicting no change", "least_change_taken_as_resolved": "0.65 eV"}, "hole barrier": {"bar": "missed, with an error in a change of substrate of 0.80 eV, against a bar of 0.40 and 1.71 for predicting no change", "least_change_taken_as_resolved": "0.8 eV"}}, "failed": {"a barrier's change between two metals on one substrate": "an error of 0.44 eV, against a bar of 0.40 and 0.38 for predicting no change", "work of separation": "an error in a change of 1.04 J/m², against a bar of 0.45 and 0.54 for predicting no change"}}, "known_limit": "Against measurements of liquid metals on crystals with a gap, this method's works of separation did worse than predicting no change. They are those of ideal, clean faces, and can be many times the measured ones, above all on diamond, SiC and nitrides.", "warnings": ["Nothing tests how far the two crystals would react in time, or whether this interface could be grown. Other faces, endings or oxygen contents can give very different values."], "substrate": {"formula": "Si2N2O", "space_group": "Cmc2_1", "lattice_lengths_A": [8.874, 5.489, 4.849], "face": "(110)", "cells_in_the_ending": 1, "outer_planes_before_relaxing": "SiN, O at 0.6 Å, N at 1.2 Å, Si₂ at 1.6 Å", "on_the_relaxed_bare_face": "each element's outermost atom lies at a depth of 0.0 Å for N, 0.4 Å for Si and 0.5 Å for O", "hse06_gap_eV": 6.65, "r2scan_rvv10_gap_without_spin_orbit_coupling_eV": 5.54, "spin_orbit_coupling_included": false, "bare_ionisation_energy_eV": 7.83, "bare_electron_affinity_eV": 1.18}, "film": {"formula": "Ti", "space_group": "P6_3/mmc", "lattice_lengths_A": [2.93, 2.93, 4.638], "face": "(0001)", "cells_in_the_ending": 1, "outer_planes_before_relaxing": "Ti, Ti at 2.3 Å", "note": "The lattice lengths are the unstrained crystal's, and the bare levels the strained film's.", "bare_work_function_eV": 4.63}, "fit": "10 cells of Ti(0001) on 3 of Si₂N₂O(110), with [1-100] along [1-10], in 75.9 Å² and 170 atoms; the film is strained by +2.8% and −0.7% in the plane and −0.8% along its normal", "values": {"electron_barrier_eV": 2.99, "hole_barrier_eV": 3.66, "work_of_separation_J_per_m2": 3.07, "shortest_distance_across_A": 1.99, "interface_dipole_eV": 0.46}, "standard_errors": {}, "definitions": {"electron_barrier_eV": "The substrate's conduction edge less the Fermi level.", "hole_barrier_eV": "The Fermi level less the substrate's valence edge.", "work_of_separation_J_per_m2": "The energy to part the interface into two relaxed slabs, with the film still strained.", "shortest_distance_across_A": "The shortest distance between an atom of the substrate and one of the film.", "interface_dipole_eV": "How far joining raises the film's levels against the substrate's, from where a common vacuum level puts them."}, "search": ["the learned potential PET-MAD, with D3's dispersion, relaxed 32 placings, and has a work of separation of 3.27 J/m² for this one", "Si₂N₂O ends, before relaxing and in one cell of its face, in SiN, O at 0.6 Å, N at 1.2 Å, Si₂ at 1.6 Å", "Ti ends, before relaxing and in one cell of its face, in Ti, Ti at 2.3 Å"], "other_endings": [], "bonding": "shortest distance across 1.99 Å (Ti–N, the film's atom first); contacts within 1.17 times their covalent radii and 0.7 Å of both atoms' shortest: Ti–N 7.9 per nm² at 1.99–2.39 Å, Ti–O 4.0 per nm² at 2.28–2.58 Å, Ti–Si 10.5 per nm² at 2.43–2.87 Å", "structure": {"cell_A": [[0.0, 5.217, 0.0], [-14.547, 0.0, 0.0], [0.0, 0.0, 40.96]], "symbols": "N Si O N Si Si N O Si N N Si O N Si Si N O Si N N Si O N Si Si N O Si N N Si O N Si Si N O Si N N Si O N Si Si N O Si N N Si O N Si Si N O Si N N Si O N Si Si N O Si N N Si O N Si Si N O Si N N Si O N Si Si N O Si N N Si O N Si Si N O Si N N Si O N Si Si N O Si N N Si O N Si Si N O Si N Ti Ti Ti Ti Ti Ti Ti Ti Ti Ti Ti Ti Ti Ti Ti Ti Ti Ti Ti Ti Ti Ti Ti Ti Ti Ti Ti Ti Ti Ti Ti Ti Ti Ti Ti Ti Ti Ti Ti Ti Ti Ti Ti Ti Ti Ti Ti Ti Ti Ti", "substrate_atoms": 120, "positions_from_the_learned_potential_A": [[-8.97, 2.26, 6.55], [-7.47, 2.62, 6.96], [-6.88, 4.1, 7.07], [-6.52, 1.46, 7.7], [-4.82, 1.68, 7.95], [-7.27, 0.01, 8.22], [-8.95, 0.19, 8.51], [-9.48, 2.77, 9.18], [-4.85, 4.31, 9.63], [-6.53, 4.71, 9.69], [-8.95, 4.51, 11.17], [-7.28, 4.88, 11.23], [-7.02, 1.17, 11.76], [-6.52, 3.77, 12.32], [-4.85, 4.01, 12.64], [-7.27, 2.33, 12.88], [-8.95, 2.56, 13.19], [-9.44, 5.16, 13.75], [-4.85, 1.45, 14.29], [-6.52, 1.84, 14.35], [-8.95, 1.61, 15.83], [-7.27, 1.99, 15.9], [-7.02, 3.5, 16.43], [-6.52, 0.89, 16.99], [-4.85, 1.12, 17.31], [-7.27, 4.66, 17.55], [-8.95, 4.89, 17.86], [-9.44, 2.27, 18.42], [-4.85, 3.78, 18.94], [-6.52, 4.14, 19.02], [-8.97, 4.01, 20.51], [-7.28, 4.34, 20.54], [-7.05, 0.67, 20.96], [-6.55, 3.24, 21.68], [-4.86, 3.39, 21.95], [-7.35, 1.76, 22.14], [-9.03, 2.02, 22.4], [-9.38, 4.61, 23.25], [-4.96, 0.81, 23.59], [-6.66, 1.11, 23.56], [-4.12, 2.26, 6.55], [-2.62, 2.62, 6.96], [-2.03, 4.1, 7.07], [-1.67, 1.46, 7.7], [-14.52, 1.68, 7.95], [-2.42, 0.01, 8.22], [-4.1, 0.19, 8.51], [-4.63, 2.77, 9.18], [-0.0, 4.31, 9.63], [-1.68, 4.71, 9.69], [-4.1, 4.51, 11.17], [-2.43, 4.88, 11.23], [-2.17, 1.17, 11.76], [-1.68, 3.77, 12.32], [-0.0, 4.01, 12.64], [-2.43, 2.33, 12.88], [-4.1, 2.56, 13.19], [-4.59, 5.16, 13.75], [-0.0, 1.45, 14.29], [-1.68, 1.84, 14.35], [-4.1, 1.61, 15.83], [-2.43, 1.99, 15.9], [-2.17, 3.5, 16.43], [-1.68, 0.89, 16.99], [-0.0, 1.12, 17.31], [-2.43, 4.66, 17.55], [-4.1, 4.89, 17.86], [-4.59, 2.27, 18.42], [-0.01, 3.79, 18.94], [-1.69, 4.16, 19.04], [-4.11, 3.9, 20.5], [-2.44, 4.31, 20.58], [-2.18, 0.59, 21.16], [-1.69, 3.23, 21.73], [-14.54, 3.45, 21.92], [-2.38, 1.73, 22.3], [-4.07, 1.98, 22.61], [-4.54, 4.51, 23.1], [-14.41, 0.99, 23.59], [-1.62, 1.23, 23.8], [-13.82, 2.26, 6.55], [-12.32, 2.62, 6.96], [-11.73, 4.1, 7.07], [-11.37, 1.46, 7.7], [-9.67, 1.68, 7.95], [-12.12, 0.01, 8.22], [-13.8, 0.19, 8.51], [-14.33, 2.77, 9.18], [-9.7, 4.31, 9.63], [-11.38, 4.71, 9.69], [-13.8, 4.51, 11.17], [-12.13, 4.88, 11.23], [-11.87, 1.17, 11.76], [-11.37, 3.77, 12.32], [-9.7, 4.01, 12.64], [-12.12, 2.33, 12.88], [-13.8, 2.56, 13.19], [-14.29, 5.16, 13.75], [-9.7, 1.45, 14.29], [-11.37, 1.84, 14.35], [-13.8, 1.61, 15.83], [-12.12, 1.99, 15.9], [-11.87, 3.5, 16.43], [-11.37, 0.89, 16.99], [-9.7, 1.12, 17.31], [-12.12, 4.66, 17.55], [-13.8, 4.89, 17.86], [-14.29, 2.27, 18.42], [-9.7, 3.78, 18.95], [-11.38, 4.12, 19.0], [-13.82, 4.02, 20.48], [-12.13, 4.4, 20.5], [-11.87, 0.75, 20.79], [-11.41, 3.34, 21.69], [-9.72, 3.53, 21.97], [-12.12, 1.78, 22.02], [-13.82, 1.95, 22.28], [-14.24, 4.55, 23.16], [-9.78, 1.11, 23.68], [-11.49, 1.08, 23.44], [-3.3, 1.92, 34.41], [-1.83, 2.85, 32.26], [-3.29, 1.88, 29.92], [-2.05, 3.06, 27.55], [-3.33, 1.98, 25.2], [-6.21, 1.92, 34.41], [-4.74, 2.85, 32.26], [-6.2, 1.88, 29.92], [-4.73, 2.68, 27.66], [-6.37, 2.2, 25.33], [-4.75, 4.53, 34.41], [-3.29, 0.24, 32.26], [-4.74, 4.49, 29.92], [-3.05, 0.44, 27.6], [-4.62, 4.58, 25.71], [-9.12, 1.92, 34.41], [-7.65, 2.85, 32.26], [-9.11, 1.88, 29.92], [-7.46, 3.05, 27.69], [-9.1, 1.88, 25.97], [-7.66, 4.53, 34.41], [-6.2, 0.24, 32.26], [-7.65, 4.49, 29.92], [-6.44, 0.42, 27.45], [-7.72, 4.92, 24.94], [-12.03, 1.92, 34.41], [-10.56, 2.85, 32.26], [-12.02, 1.88, 29.92], [-10.74, 2.84, 27.72], [-12.08, 1.73, 25.22], [-10.57, 4.53, 34.41], [-9.11, 0.24, 32.26], [-10.56, 4.49, 29.92], [-9.2, 5.14, 27.62], [-10.58, 4.23, 25.3], [-0.39, 1.92, 34.41], [-13.47, 2.85, 32.26], [-0.38, 1.88, 29.92], [-13.39, 2.85, 27.7], [-0.48, 1.9, 25.77], [-13.48, 4.53, 34.41], [-12.02, 0.24, 32.26], [-13.47, 4.49, 29.92], [-12.02, 0.23, 27.52], [-13.54, 4.28, 25.29], [-1.84, 4.53, 34.41], [-0.38, 0.24, 32.26], [-1.84, 4.49, 29.92], [-0.33, 0.01, 27.62], [-1.88, 4.75, 25.16]], "relaxed_positions_A": [[-8.97, 2.26, 6.55], [-7.47, 2.62, 6.96], [-6.88, 4.1, 7.07], [-6.52, 1.46, 7.7], [-4.82, 1.68, 7.95], [-7.27, 0.01, 8.22], [-8.95, 0.19, 8.51], [-9.48, 2.77, 9.18], [-4.85, 4.31, 9.63], [-6.53, 4.71, 9.69], [-8.95, 4.51, 11.17], [-7.28, 4.88, 11.23], [-7.02, 1.17, 11.76], [-6.52, 3.77, 12.32], [-4.85, 4.01, 12.64], [-7.27, 2.33, 12.88], [-8.95, 2.56, 13.19], [-9.44, 5.16, 13.75], [-4.85, 1.45, 14.29], [-6.52, 1.84, 14.35], [-8.95, 1.61, 15.83], [-7.27, 1.99, 15.9], [-7.02, 3.5, 16.43], [-6.52, 0.89, 16.99], [-4.85, 1.12, 17.31], [-7.27, 4.66, 17.55], [-8.95, 4.89, 17.86], [-9.44, 2.27, 18.42], [-4.85, 3.78, 18.95], [-6.53, 4.15, 19.01], [-8.97, 3.99, 20.51], [-7.28, 4.32, 20.55], [-7.04, 0.64, 21.0], [-6.55, 3.2, 21.66], [-4.86, 3.38, 21.96], [-7.35, 1.74, 22.16], [-9.02, 2.01, 22.42], [-9.43, 4.6, 23.23], [-4.94, 0.82, 23.63], [-6.63, 1.15, 23.59], [-4.12, 2.26, 6.55], [-2.62, 2.62, 6.96], [-2.03, 4.1, 7.07], [-1.67, 1.46, 7.7], [-14.52, 1.68, 7.95], [-2.42, 0.01, 8.22], [-4.1, 0.19, 8.51], [-4.63, 2.77, 9.18], [-0.0, 4.31, 9.63], [-1.68, 4.71, 9.69], [-4.1, 4.51, 11.17], [-2.43, 4.88, 11.23], [-2.17, 1.17, 11.76], [-1.68, 3.77, 12.32], [-0.0, 4.01, 12.64], [-2.43, 2.33, 12.88], [-4.1, 2.56, 13.19], [-4.59, 5.16, 13.75], [-0.0, 1.45, 14.29], [-1.68, 1.84, 14.35], [-4.1, 1.61, 15.83], [-2.43, 1.99, 15.9], [-2.17, 3.5, 16.43], [-1.68, 0.89, 16.99], [-0.0, 1.12, 17.31], [-2.43, 4.66, 17.55], [-4.1, 4.89, 17.86], [-4.59, 2.27, 18.42], [-0.01, 3.79, 18.95], [-1.69, 4.17, 19.04], [-4.1, 3.9, 20.5], [-2.43, 4.31, 20.6], [-2.18, 0.6, 21.17], [-1.68, 3.23, 21.75], [-14.53, 3.45, 21.94], [-2.38, 1.73, 22.33], [-4.07, 1.97, 22.61], [-4.6, 4.51, 23.09], [-14.4, 0.98, 23.61], [-1.62, 1.22, 23.82], [-13.82, 2.26, 6.55], [-12.32, 2.62, 6.96], [-11.73, 4.1, 7.07], [-11.37, 1.46, 7.7], [-9.67, 1.68, 7.95], [-12.12, 0.01, 8.22], [-13.8, 0.19, 8.51], [-14.33, 2.77, 9.18], [-9.7, 4.31, 9.63], [-11.38, 4.71, 9.69], [-13.8, 4.51, 11.17], [-12.13, 4.88, 11.23], [-11.87, 1.17, 11.76], [-11.37, 3.77, 12.32], [-9.7, 4.01, 12.64], [-12.12, 2.33, 12.88], [-13.8, 2.56, 13.19], [-14.29, 5.16, 13.75], [-9.7, 1.45, 14.29], [-11.37, 1.84, 14.35], [-13.8, 1.61, 15.83], [-12.12, 1.99, 15.9], [-11.87, 3.5, 16.43], [-11.37, 0.89, 16.99], [-9.7, 1.12, 17.31], [-12.12, 4.66, 17.55], [-13.8, 4.89, 17.86], [-14.29, 2.27, 18.42], [-9.7, 3.78, 18.95], [-11.38, 4.13, 19.0], [-13.82, 4.02, 20.49], [-12.13, 4.39, 20.52], [-11.84, 0.73, 20.85], [-11.41, 3.32, 21.67], [-9.72, 3.51, 21.98], [-12.13, 1.78, 22.06], [-13.83, 1.93, 22.28], [-14.19, 4.55, 23.17], [-9.78, 1.08, 23.7], [-11.5, 1.16, 23.5], [-3.25, 1.91, 34.47], [-1.79, 2.84, 32.31], [-3.24, 1.87, 29.97], [-1.95, 3.03, 27.59], [-3.29, 1.93, 25.3], [-6.16, 1.91, 34.47], [-4.7, 2.84, 32.31], [-6.15, 1.87, 29.97], [-4.68, 2.7, 27.7], [-6.39, 2.23, 25.37], [-4.71, 4.52, 34.47], [-3.24, 0.23, 32.31], [-4.7, 4.48, 29.97], [-3.05, 0.4, 27.68], [-4.57, 4.58, 25.74], [-9.07, 1.91, 34.47], [-7.61, 2.84, 32.31], [-9.06, 1.87, 29.97], [-7.46, 2.99, 27.76], [-9.07, 1.84, 26.0], [-7.62, 4.52, 34.47], [-6.15, 0.23, 32.31], [-7.61, 4.48, 29.97], [-6.31, 0.38, 27.55], [-7.65, 4.96, 25.08], [-11.98, 1.91, 34.47], [-10.52, 2.84, 32.31], [-11.97, 1.87, 29.97], [-10.67, 2.81, 27.78], [-12.07, 1.78, 25.3], [-10.52, 4.52, 34.47], [-9.06, 0.23, 32.31], [-10.52, 4.48, 29.97], [-9.13, 5.17, 27.74], [-10.46, 4.16, 25.34], [-0.34, 1.91, 34.47], [-13.42, 2.84, 32.31], [-0.33, 1.87, 29.97], [-13.37, 2.81, 27.74], [-0.43, 1.96, 25.76], [-13.43, 4.52, 34.47], [-11.97, 0.23, 32.31], [-13.43, 4.48, 29.97], [-11.95, 0.19, 27.59], [-13.46, 4.27, 25.32], [-1.8, 4.52, 34.47], [-0.33, 0.23, 32.31], [-1.79, 4.48, 29.97], [-0.26, 0.04, 27.65], [-1.87, 4.74, 25.22]], "largest_force_eV_per_A": 0.057}, "run_times": ["structure search with the learned potential PET-MAD and D3 (170 atoms): 446 s on 16 vCPUs (Intel Xeon).", "r²SCAN+rVV10 potentials and edges of a bulk crystal in our DFT code (10 atoms): 12 s on 16 vCPUs (AMD EPYC).", "HSE06 band edges of a bulk crystal in our DFT code (10 atoms): 7 s on 16 vCPUs (AMD EPYC).", "r²SCAN+rVV10 relaxation of a slab in our DFT code, 3 runs (50 to 170 atoms): 59 to 712 s each on 16 vCPUs (AMD EPYC).", "r²SCAN+rVV10 single point of a slab in our DFT code, 3 runs (50 to 170 atoms): 52 to 263 s each on 16 vCPUs (AMD EPYC, Intel Xeon)."]}